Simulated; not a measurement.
{"property": "binding of a point defect to a dislocation", "host": "W", "host_structure": "bcc", "dislocation": "⟨100⟩ edge dislocation", "burgers_vector": "⟨100⟩, 3.15 Å long", "line": "⟨011⟩", "glide_plane": "{011}", "defect": "Cu in place of W", "series": ["Substitutes for W, and its vacancy, at the ⟨100⟩ edge dislocation in W, by defect", "Cu in place of W at the dislocations of W, by dislocation", "Substitutional Cu at the ⟨100⟩ edge dislocation in bcc elements, by host"], "definition": "The defect's energy in the perfect crystal less that at its best place found at the core, each over the same cell without it, so that a positive value means attraction. The defect is defined by the atoms added and removed, and may take any shape.", "cell": "A periodic cell of 588 atoms, 8.9 Å long along the line, has two straight dislocations of opposite sign. Each lies 20 Å from the nearest other, and the cell was strained to cancel its mean normal stresses across the line, which leaves shear stresses of up to 0.7 GPa. One dislocation takes the defect.", "method": "Plane-wave PAW DFT in our DFT code, at 0 K, with no vibrations or spin–orbit coupling. Every run has a cutoff of 330 eV (the middle of its fade, and below the program's default for many elements), with our DFT code's larger frozen core for W, and Gaussian smearing of 0.25 eV. PBEsol relaxed the structures, at its own lattice. The values in r²SCAN and RPBE are single points on those, scaled to each one's own volume. Each supercell's energy follows our DFT code's search for lower electronic states, magnetic ones included. The reference is a perfect supercell of 252 atoms with the same length along the line. Forces are under 0.02 eV/Å, with the atoms over 11 Å across the line from the defect held, on a 1×1×2 k-mesh that is shifted by a quarter step. Half-shifted meshes of 2×2×7 and 3×3×7 in the two cells, run from the same moments with no new search, change PBEsol's binding by -0.03 eV, which is added to each method's value. They also decide between places within 0.08 eV.", "search": "At the core the learned potential PET-MAD made 47 relaxations, from unlike sites and from random leaps. DFT relaxed 4 structures: the lowest of those and some sites picked for their strain or bonding. The perfect crystal was searched likewise, with 1 in DFT.", "known_errors": "This kind of calculation narrowly missed its check against measurements. r²SCAN gave 9 of 13 bindings within a factor of 1.5 (median error 18%), while H in Al, N in Fe, O in Ta and Ag in Al were 36 to 70% too weak. Differences between like cases had 13 of 16 signs right, but a median error of 53%, where 50% was allowed. That covers only the hosts Al, Fe, Ni, Cu, Ag, Ta and W. In a test with embedded-atom potentials, this cell bound a vacancy 3% more strongly in W and 0% more strongly in Fe than a cell over twice as wide. In 5 DFT repeats, a line at least half as long again changed the binding by 0.015 eV (3%) on average. In 11 random cases, a search twice as wide and from another seed changed none by over 0.03 eV (3%). On nine bindings in Al, Cu, Mo and W, eight of them in smaller cells, r²SCAN in VASP differed by 0.012 eV (2%) on average, and by at most 0.035 eV (9%). On 27 in Al, Nb and Ta it differed by 0.029 eV (4%) on average, and most for Fe, whose moments differed too: by 0.12 eV (14%) in Ta, and by 0.23 eV in Nb, where our DFT code found no binding. In 58 tests of r²SCAN, PBEsol and RPBE on small cells, these settings gave forces within 0.5% of those at 600 eV with the default cores.", "binding_energy_eV": {"PBEsol": 2.15, "r²SCAN": 2.21, "RPBE": 1.95}, "agreement": "All find attraction. They span 0.26 eV, or 12% of their mean size.", "by_place": {"about": "PBEsol's binding at each unlike place that it relaxed, on the relaxations' mesh, plus the finer meshes' change of the best place's binding. So the other rows can be 0.1 eV off.", "columns": ["x from the core's middle (Å)", "y", "the clean site's volume (% over the crystal's)", "nearest atoms", "binding (eV)"], "rows": [[0.8, -1.5, -5.7, "11 W at 2.50–3.06 Å", 2.15], [-0.7, -1.3, 0.9, "11 W at 2.54–3.14 Å", 1.78], [0.8, 1.4, 24.5, "9 W at 2.55–3.18 Å", 0.84], [16.0, -0.6, -0.1, "14 W at 2.72–3.14 Å", 0.0, "between the dislocations"]]}, "structures_in_PBEsol": {"about": "Of the main states. Atoms are given in Å from the guest, with z along the line, and at the core y normal to {011}. The crystal's nearest neighbours are 2.73 Å apart. A Löwdin charge depends on its basis, and suits only a comparison of the two places.", "clean_core": {"atoms_unlike_the_crystal's_by_common_neighbour_analysis_in_4.46_ang_of_line": {"other": 10}}, "at_the_core": {"ang_from_the_core's_middle": 1.7, "side": "the extra half-plane's (compressed)", "clean_site's_Voronoi_volume_percent_over_the_crystal's": -5.7, "nearest_atoms": "11 W at 2.50–3.06 Å", "ang_off_its_site": 0.08, "host_atoms_that_moved_over_0.3_bonds": 0, "Lowdin_charge_e": 0.66, "moment_added_to_the_cell_muB": 0.0, "atoms": ["Cu 0.00 0.00 0.00", "W 0.50 2.45 0.00", "W -1.51 -2.04 0.00", "W 1.49 -2.08 0.00", "W 1.30 0.20 -2.23", "W 1.30 0.20 2.23", "W -1.35 0.26 -2.21", "W -1.35 0.26 2.21", "W 2.69 0.33 0.00", "W -2.70 0.44 0.00", "W -0.01 -2.11 -2.21", "W -0.01 -2.11 2.21", "W 2.28 2.58 -2.22"]}, "in_the_perfect_crystal": {"nearest_atoms": "14 W at 2.73–3.12 Å", "ang_off_its_site": 0.0, "host_atoms_that_moved_over_0.3_bonds": 0, "Lowdin_charge_e": 0.65, "moment_added_to_the_cell_muB": 0.0, "atoms": ["Cu 0.00 0.00 0.00", "W -1.58 2.23 0.00", "W 1.58 -2.23 0.00", "W 1.58 2.24 0.00", "W -1.58 -2.24 0.00", "W 1.58 0.00 2.24", "W -1.58 0.00 -2.24", "W -1.58 0.00 2.24", "W 1.58 0.00 -2.24", "W -3.12 0.00 0.00", "W 3.12 0.00 0.00", "W 0.00 -2.20 2.21", "W 0.00 2.20 -2.21", "W 0.00 2.20 2.21", "W 0.00 -2.20 -2.21"]}}, "run_times": ["PBEsol relaxation of the host alone in the dipole's cell, with a search for lower electronic states, in our DFT code (588 atoms): 131 s on one H200.", "a search of a defect's sites and shapes, with the learned potential PET-MAD, 2 runs (252 to 588 atoms): 60 to 159 s each on 16 vCPUs (Intel Xeon).", "PBEsol relaxation of the defect in the dipole's cell, with a search for lower electronic states, in our DFT code, 4 runs (588 atoms): 112 to 141 s each on one H100.", "PBEsol single point of the host alone in the dipole's cell, on a finer mesh, in our DFT code (588 atoms): 66 s on one H200.", "PBEsol single point of the defect in the dipole's cell, on a finer mesh, in our DFT code (588 atoms): 70 s on one H100.", "r²SCAN single point of the defect in the dipole's cell, with a search for lower electronic states, in our DFT code (588 atoms): 181 s on one H100.", "r²SCAN single point of the host alone in the dipole's cell, with a search for lower electronic states, in our DFT code (588 atoms): 182 s on one H200.", "RPBE single point of the defect in the dipole's cell, with a search for lower electronic states, in our DFT code (588 atoms): 103 s on one H100.", "RPBE single point of the host alone in the dipole's cell, with a search for lower electronic states, in our DFT code (588 atoms): 100 s on one H200.", "PBEsol relaxation of the host alone in the perfect supercell, with a search for lower electronic states, in our DFT code (252 atoms): 553 s on 16 vCPUs (AMD EPYC).", "PBEsol relaxation of the defect in the perfect supercell, with a search for lower electronic states, in our DFT code (252 atoms): 27 s on one H100.", "PBEsol single point of the host alone in the perfect supercell, on a finer mesh, in our DFT code (252 atoms): 38 s on one H200.", "PBEsol single point of the defect in the perfect supercell, on a finer mesh, in our DFT code (252 atoms): 28 s on one H100.", "r²SCAN single point of the defect in the perfect supercell, with a search for lower electronic states, in our DFT code (252 atoms): 36 s on one H100.", "r²SCAN single point of the host alone in the perfect supercell, with a search for lower electronic states, in our DFT code (252 atoms): 1,137 s on 16 vCPUs (AMD EPYC).", "RPBE single point of the defect in the perfect supercell, with a search for lower electronic states, in our DFT code (252 atoms): 23 s on one H100.", "RPBE single point of the host alone in the perfect supercell, with a search for lower electronic states, in our DFT code (252 atoms): 642 s on 16 vCPUs (AMD EPYC)."]}